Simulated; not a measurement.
{"series": "Selective deposition: Ru(PhEt)(Et-chd) [(1-ethyl-1,4-cyclohexadiene)(ethylbenzene)ruthenium] on a layer of Hacac [acetylacetone (enol)] on each surface", "what_changes": "the surface", "about": "These values are gathered from the members' own records, and the series may have further members that aren't given here. A pair of members is compared in the methods that have both. The methods disagree on it if two put it in opposite orders, each by more than any stated margin, and it's otherwise too close to tell if one is within that margin. Signs are counted likewise. A percentage is null where the mean size is within the margin. Agreement between methods doesn't show that they're right.", "quantities": [{"quantity": "the whole precursor's adsorption energy on the full layer, in eV", "methods_and_checks": ["Plane-wave PAW DFT on slabs in the DFT code. Learned potentials proposed the structures, r²SCAN+rVV10 converged them, and any other method is a single point on those. Energies have no zero-point terms. Each member has the fastest of its searched reactions, by transition-state theory at 250 °C and 10 Pa, so the sort can change along the series. A product can fall back until its by-product leaves, or until a further step uses it up, which is assumed to take a second. An H atom that splits off an arriving molecule on a metal is assumed not to return. The layer is one packing in a small periodic cell, on an ideal slab, and a missing molecule repeats in every cell. A real layer has a range of gaps, and boundaries and dirt, and can spread aside to make room. A co-reactant can also change it, as by hydrolysing a silane's remaining ligands. So these numbers don't say whether a real film grows. No barrier in a layer has been checked against a measurement. Forty cases on layers were searched again, from another seed and with twice the effort. In r²SCAN+rVV10, 76 bound states moved by 0.06 eV on average (5% of the binding), and three were lower by 0.2 to 0.9 eV. 126 reactions' tops moved by 0.15 eV (13% of their mean distance from the gas's level): 12 were lower by 0.2 to 1.3 eV, and 14 higher by 0.2 to 1.0. So the fastest rate at 250 °C moved over a hundredfold on 17 of 75 faces. Both searches share their potentials and their rules for sites, and can miss the same path. These are calculated steps on ideal slabs, and no forecast of whether or where a film grows, even where the methods agree. A rule that we built on such steps called 22 of 50 published cases of selective deposition rightly (44%), where always saying “no selectivity” gets 25."], "members": [{"member": "amorphous Si₃N₄ with 4.3 NH₂ and 4.3 NH per nm²", "r²SCAN+rVV10": -0.89, "rev-vdW-DF2": -0.83, "optB88-vdW": -1.21, "HSE06-D3(BJ)": -0.93}, {"member": "bare Ru(0001)", "r²SCAN+rVV10": -1.04, "rev-vdW-DF2": -0.91, "optB88-vdW": -1.24}]}, {"quantity": "the energy of the fastest reaction's top on the full layer, from the reactants, in eV", "methods_and_checks": ["Plane-wave PAW DFT on slabs in the DFT code. Learned potentials proposed the structures, r²SCAN+rVV10 converged them, and any other method is a single point on those. Energies have no zero-point terms. Each member has the fastest of its searched reactions, by transition-state theory at 250 °C and 10 Pa, so the sort can change along the series. A product can fall back until its by-product leaves, or until a further step uses it up, which is assumed to take a second. An H atom that splits off an arriving molecule on a metal is assumed not to return. The layer is one packing in a small periodic cell, on an ideal slab, and a missing molecule repeats in every cell. A real layer has a range of gaps, and boundaries and dirt, and can spread aside to make room. A co-reactant can also change it, as by hydrolysing a silane's remaining ligands. So these numbers don't say whether a real film grows. No barrier in a layer has been checked against a measurement. Forty cases on layers were searched again, from another seed and with twice the effort. In r²SCAN+rVV10, 76 bound states moved by 0.06 eV on average (5% of the binding), and three were lower by 0.2 to 0.9 eV. 126 reactions' tops moved by 0.15 eV (13% of their mean distance from the gas's level): 12 were lower by 0.2 to 1.3 eV, and 14 higher by 0.2 to 1.0. So the fastest rate at 250 °C moved over a hundredfold on 17 of 75 faces. Both searches share their potentials and their rules for sites, and can miss the same path. These are calculated steps on ideal slabs, and no forecast of whether or where a film grows, even where the methods agree. A rule that we built on such steps called 22 of 50 published cases of selective deposition rightly (44%), where always saying “no selectivity” gets 25."], "members": [{"member": "amorphous Si₃N₄ with 4.3 NH₂ and 4.3 NH per nm²", "note": "[C₅H₇O₂]* + Ru(PhEt)(Et-chd) → [C₅H₇O₂]Ru(PhEt)* + Et-chd, where the inhibitor's group is in square brackets. Its top is a constrained structure, and no saddle. Its products apart lie higher still.", "r²SCAN+rVV10": 1.32, "rev-vdW-DF2": 1.4, "optB88-vdW": 0.97, "HSE06-D3(BJ)": 1.42}, {"member": "bare Ru(0001)", "note": "[C₅H₇O₂]* + Ru(PhEt)(Et-chd) → [C₅H₇O₂]Ru(PhEt)* + Et-chd, where the inhibitor's group is in square brackets. Its top is a constrained structure, and no saddle. The path was still rising at its top, so the true one may be higher, unless that rise was only the springs' strain.", "r²SCAN+rVV10": 1.67, "rev-vdW-DF2": 1.9, "optB88-vdW": 1.41}]}, {"quantity": "the whole precursor's adsorption energy on the layer with one molecule missing, in eV", "methods_and_checks": ["Plane-wave PAW DFT on slabs in the DFT code. Learned potentials proposed the structures, r²SCAN+rVV10 converged them, and any other method is a single point on those. Energies have no zero-point terms. Each member has the fastest of its searched reactions, by transition-state theory at 250 °C and 10 Pa, so the sort can change along the series. A product can fall back until its by-product leaves, or until a further step uses it up, which is assumed to take a second. An H atom that splits off an arriving molecule on a metal is assumed not to return. The layer is one packing in a small periodic cell, on an ideal slab, and a missing molecule repeats in every cell. A real layer has a range of gaps, and boundaries and dirt, and can spread aside to make room. A co-reactant can also change it, as by hydrolysing a silane's remaining ligands. So these numbers don't say whether a real film grows. No barrier in a layer has been checked against a measurement. Forty cases on layers were searched again, from another seed and with twice the effort. In r²SCAN+rVV10, 76 bound states moved by 0.06 eV on average (5% of the binding), and three were lower by 0.2 to 0.9 eV. 126 reactions' tops moved by 0.15 eV (13% of their mean distance from the gas's level): 12 were lower by 0.2 to 1.3 eV, and 14 higher by 0.2 to 1.0. So the fastest rate at 250 °C moved over a hundredfold on 17 of 75 faces. Both searches share their potentials and their rules for sites, and can miss the same path. These are calculated steps on ideal slabs, and no forecast of whether or where a film grows, even where the methods agree. A rule that we built on such steps called 22 of 50 published cases of selective deposition rightly (44%), where always saying “no selectivity” gets 25."], "members": [{"member": "amorphous Si₃N₄ with 4.3 NH₂ and 4.3 NH per nm²", "r²SCAN+rVV10": -0.85, "rev-vdW-DF2": -0.72, "optB88-vdW": -1.12, "HSE06-D3(BJ)": -0.84}, {"member": "bare Ru(0001)", "r²SCAN+rVV10": -1.29, "rev-vdW-DF2": -1.02, "optB88-vdW": -1.35}]}, {"quantity": "the energy of the fastest reaction's top on the layer with one molecule missing, from the reactants, in eV", "methods_and_checks": ["Plane-wave PAW DFT on slabs in the DFT code. Learned potentials proposed the structures, r²SCAN+rVV10 converged them, and any other method is a single point on those. Energies have no zero-point terms. Each member has the fastest of its searched reactions, by transition-state theory at 250 °C and 10 Pa, so the sort can change along the series. A product can fall back until its by-product leaves, or until a further step uses it up, which is assumed to take a second. An H atom that splits off an arriving molecule on a metal is assumed not to return. The layer is one packing in a small periodic cell, on an ideal slab, and a missing molecule repeats in every cell. A real layer has a range of gaps, and boundaries and dirt, and can spread aside to make room. A co-reactant can also change it, as by hydrolysing a silane's remaining ligands. So these numbers don't say whether a real film grows. No barrier in a layer has been checked against a measurement. Forty cases on layers were searched again, from another seed and with twice the effort. In r²SCAN+rVV10, 76 bound states moved by 0.06 eV on average (5% of the binding), and three were lower by 0.2 to 0.9 eV. 126 reactions' tops moved by 0.15 eV (13% of their mean distance from the gas's level): 12 were lower by 0.2 to 1.3 eV, and 14 higher by 0.2 to 1.0. So the fastest rate at 250 °C moved over a hundredfold on 17 of 75 faces. Both searches share their potentials and their rules for sites, and can miss the same path. These are calculated steps on ideal slabs, and no forecast of whether or where a film grows, even where the methods agree. A rule that we built on such steps called 22 of 50 published cases of selective deposition rightly (44%), where always saying “no selectivity” gets 25."], "members": [{"member": "amorphous Si₃N₄ with 4.3 NH₂ and 4.3 NH per nm²", "note": "[C₅H₇O₂]* + Ru(PhEt)(Et-chd) → [C₅H₇O₂]Ru(PhEt)* + Et-chd, where the inhibitor's group is in square brackets. It rises to its products."}, {"member": "bare Ru(0001)", "note": "[C₅H₇O₂]* + Ru(PhEt)(Et-chd) → [C₅H₇O₂]Ru(PhEt)* + Et-chd, where the inhibitor's group is in square brackets. Its top is a constrained structure, and no saddle. The path was still rising at its top, so the true one may be higher, unless that rise was only the springs' strain. Somewhere on its path other bonds changed too, or an inhibitor was pushed up.", "r²SCAN+rVV10": 1.14, "rev-vdW-DF2": 1.49, "optB88-vdW": 1.04}]}]}